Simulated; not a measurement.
{"reaction": "TiBr4 + CH3 → TiBr3 + CH3Br", "what": "Abstraction in the gas: CH3 takes Br from Ti.", "about": "One reaction of two uncharged molecules in the gas. The first is a precursor for atomic layer or chemical vapour deposition, a fragment of one or the product of its earlier exchanges, and the other a co-reactant, etchant, by-product or radical that it may meet. Such reactions run where doses overlap, and are only analogues of those on a surface. The reaction was listed by rule, so the same pair may react faster in another way, and its molecules may never have been made. Each is taken as a monomer, though some, such as BH3 and many of Al's, dimerise. Formulas show which atoms are joined, and no multiple bonds.", "method": {"program": "PySCF 2.15.1, in Gaussian basis sets with density fitting. Elements beyond Kr have scalar-relativistic core potentials, and lighter ones no relativity.", "search": "The learned potential OrbMol-v2 searched each molecule's shapes, conformers and spins. It sought the path from random guesses with the bonds half made, and by drawing the free molecules together, and followed each saddle down on both sides. Isomers of one complex are taken to interconvert freely.", "structures": "The lowest few forms of each molecule and the lowest path's saddles were relaxed in ωB97X-D3(BJ), in def2-TZVP with def2-SVP on C and H. So were that path's intermediates, and the reactants' complex and the deepest one where the potential binds them by over 34 kJ/mol, in one whole spin. That functional also gave the harmonic vibrations (by finite differences), the dipoles, the Mayer bond orders and the Hirshfeld charges, whose free atoms are spherical, spin-restricted Hartree–Fock ones.", "energies": "Single points on those structures in def2-TZVPD, with no counterpoise correction. ωB97M-V is the main method, and each molecule has the spin that is lowest in it. Open shells are unrestricted, and so is a singlet saddle, pair's complex or molecule with a partly filled d shell, where ωB97X-D3(BJ) finds that lower. Those states were tested for stability only in that functional, from which the others start. The d⁰ molecules of Cr, Ru and Os were tested too, unless a doubt says otherwise, but are taken as open shells only where all four functionals prefer that by 8 kJ/mol or more, since exact exchange favours it. Other singlet molecules are restricted and untested. r²SCAN has no exact exchange, and usually puts barriers too low. Spin–orbit coupling is left out, but for the levels of free O, OH and halogen atoms, which are from separate first-order PBE0 runs in our DFT code.", "CCSD(T)": "On restricted Hartree–Fock orbitals with a frozen core, in def2-TZVPP, plus MP2's change on going to def2-QZVPP. It isn't extrapolated to a complete basis. Transition metals' outer s and p shells, and the d shells of Ga to Br and In to I, are correlated in these valence bases with no counterpoise correction, which overbinds their saddles and complexes (by up to 26 kJ/mol, or 39%, in a few tests in MP2).", "thermal_terms": "Ideal gases at 1 bar, of rigid rotors with unscaled harmonic vibrations, each in one conformer. The entropy of modes under about 100 cm⁻¹ is damped by Grimme's formula. All the methods share these terms.", "rates": "Transition-state theory from the free reactants over each saddle, with Eckart's tunnelling. That is in series with their meeting, as hard spheres 5 Å across, and with the products' parting, by detailed balance with such a meeting (or for a single product, with its falling apart at kT/h). They're forward rates, in the limit of high pressure, with any complex in a steady state. An error of 10 kJ/mol changes one eightfold at 300 °C. The shared entropies' error can be tenfold too, and isn't in the spread."}, "known_errors": ["Against measurements on small molecules, ωB97M-V missed three of our five marks. Its reaction enthalpies are off by 7 kJ/mol on average (8%) in 27 cases with no transition metal, which passed, and by 20 (24%) in 14 with one, which missed. Its 16 rates of abstraction are off threefold on average, which passed. Its 12 other rates are off twentyfold, and their changes between like cases by 106%, which missed. The worst are its only two of transition metals: Ti(NMe2)4 with NH3 is ten million times too slow, for no known reason, and Fe(CO)4 with H2, which changes spin, 20,000 times too fast. Its 20 activation energies are off by 7 kJ/mol (42%), which missed. In that order CCSD(T), which lacks that Ti case, is off by 6%, 16%, elevenfold, eightfold and 21%. Four more cases have no calculated rate. Nearly all the rates are of silanes and germanes, and none is of Mo, W, Ru, Rh or Ir, nor of an exchange between centres, a silylation, an addition to an oxo or a transfer of O.", "In 47 random cases with a rate, most of them small, a separate search from other random starts gave one over ten times higher in 1 (2%), by 300,000 times, and over ten times lower in 2.", "DFT refines only the potential's lowest saddle for a stage, unless that fails. "], "molecules": {"TiBr4": {"spin": "singlet", "reacting_bonds": ["Ti–Br 2.30 Å, order 1.24"], "dipole_D": 0.0, "symmetry_number": 12}, "CH3": {"spin": "doublet", "dipole_D": 0.0, "symmetry_number": 6}, "TiBr3": {"spin": "doublet", "dipole_D": 0.01, "symmetry_number": 6}, "CH3Br": {"spin": "singlet", "reacting_bonds": ["C–Br 1.93 Å, order 1.00"], "charges_e": ["C -0.10"], "dipole_D": 1.89, "symmetry_number": 3}}, "reaction_enthalpy_at_298_K_kJ_mol": {"ωB97M-V": -21.1, "PW6B95-D3(BJ)": 0.4, "PBE0-D3(BJ)": 6.5, "r²SCAN-D4": 55.4, "CCSD(T)": 22.1, "range": "76.5 kJ/mol, 363% of their mean size", "signs": "differ"}, "of_which_zero_point_kJ_mol": 16.6, "reaction_entropy_at_298_K_J_mol_K": 25.4, "ωB97M-V_reaction_free_energy_at_1_bar_kJ_mol": {"100 °C": -30.7, "200 °C": -33.1, "300 °C": -35.2, "400 °C": -37.3}, "paths": [{"whole_spin": "doublet", "tries": 192, "path": "The lowest found. A lower one may exist.", "stages": [{"saddle_between": "the reactants' complex and the products' complex, by descents in DFT", "imaginary_mode_cm-1": "561i", "enthalpy_over_the_free_reactants_at_298_K_kJ_mol": {"ωB97M-V": 30.9, "PW6B95-D3(BJ)": 17.3, "PBE0-D3(BJ)": 16.3, "r²SCAN-D4": 16.8, "range": "14.6 kJ/mol, 72% of their mean size", "signs": "agree"}, "of_which_zero_point_kJ_mol": 8.8, "entropy_at_298_K_J_mol_K": -104.7, "parting": ["Ti–Br 2.31 Å, order 1.14"], "forming": ["C–Br 2.53 Å, order 0.31"], "other_bonds_between_the_two": ["Ti–C 4.09 Å, order 0.15"], "charge_on_the_first_reactants_atoms_e": -0.08, "spin_on_them": 0.34, "structure_Å": "Ti 0.00 0.00 0.00; Br -0.18 -0.17 2.30; Br -2.07 0.85 -0.65; Br 0.36 -2.10 -0.90; Br 1.70 1.48 -0.54; C -2.45 0.42 3.25; H -2.82 -0.60 3.42; H -2.83 0.97 2.39; H -2.11 0.99 4.13"}], "lowest_complexes_found": [{"what": "the products' complex", "enthalpy_over_the_free_reactants_at_298_K_kJ_mol": {"ωB97M-V": -79.1, "PW6B95-D3(BJ)": -56.0, "PBE0-D3(BJ)": -52.0, "r²SCAN-D4": 4.3, "range": "83.4 kJ/mol, 174% of their mean size", "signs": "differ"}, "entropy_at_298_K_J_mol_K": -110.3, "parting": ["Ti–Br 2.56 Å, order 0.52"], "forming": ["C–Br 1.94 Å, order 0.95"], "charge_on_the_first_reactants_atoms_e": -0.16, "spin_on_them": 0.99}, {"what": "the reactants' complex", "enthalpy_over_the_free_reactants_at_298_K_kJ_mol": {"ωB97M-V": -1.6, "PW6B95-D3(BJ)": -7.6, "PBE0-D3(BJ)": -4.7, "r²SCAN-D4": -0.7, "range": "6.9 kJ/mol, of values near zero", "signs": "too near zero to tell"}, "entropy_at_298_K_J_mol_K": -122.0, "parting": ["Ti–Br 2.32 Å, order 1.20"], "forming": ["C–Br 3.28 Å, order 0.00"], "other_bonds_between_the_two": ["Ti–C 2.86 Å, order 0.25"], "charge_on_the_first_reactants_atoms_e": -0.09, "spin_on_them": 0.2}]}], "rates": {"°C": [100, 200, 300, 400], "log10_rate_constant_cm3_per_molecule_and_s": {"ωB97M-V": [-16.2, -15.3, -14.7, -14.2], "PW6B95-D3(BJ)": [-14.3, -13.8, -13.4, -13.1], "PBE0-D3(BJ)": [-14.2, -13.7, -13.3, -13.1], "r²SCAN-D4": [-16.0, -14.4, -13.6, -13.2], "range": [2.0, 1.6, 1.4, 1.1]}, "ωB97M-V_log10_chance_per_collision": [-7.0, -6.1, -5.5, -5.1], "ωB97M-V_limited_at_300_°C_by": "a saddle", "ωB97M-V_tunnelling_factor_at_the_highest_saddle": [1.2, 1.1, 1.1, 1.1]}, "run_times": ["search over shapes, conformers and spins, with the learned potential OrbMol-v2, 4 runs (4 to 5 atoms): 13 to 21 s each on 4 vCPUs (AMD EPYC, Intel Xeon).", "ωB97X-D3(BJ) relaxations and vibrations, and single points in four functionals, in PySCF (5 atoms): 581 s on 8 vCPUs (AMD EPYC).", "ωB97X-D3(BJ) relaxations and vibrations, and single points in four functionals, in PySCF, 2 runs (4 to 5 atoms): 17 to 45 s each on 4 vCPUs (AMD EPYC).", "ωB97X-D3(BJ) relaxations and vibrations, and single points in four functionals, in PySCF (4 atoms): 780 s on 16 vCPUs (AMD EPYC).", "search for a reaction's path, with the learned potential OrbMol-v2, 2 runs (9 atoms): 152 to 308 s each on 16 vCPUs (AMD EPYC).", "ωB97X-D3(BJ) saddle search and vibrations, and single points in four functionals, in PySCF (9 atoms): 3,982 s on 8 vCPUs (AMD EPYC).", "ωB97X-D3(BJ) relaxation of a complex, its vibrations, and single points in four functionals, in PySCF, 2 runs (9 atoms): 2,383 to 3,369 s each on 8 vCPUs (AMD EPYC).", "CCSD(T) in a triple-zeta basis, and MP2 in that and a quadruple-zeta one, in PySCF, 2 runs (4 to 5 atoms): 996 to 1,640 s each on 16 vCPUs (AMD EPYC).", "CCSD(T) in a triple-zeta basis, and MP2 in that and a quadruple-zeta one, in PySCF, 2 runs (4 to 5 atoms): 11 to 26 s each on 4 vCPUs (AMD EPYC)."]}